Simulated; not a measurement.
{"formula": "Rb2TeF8", "space_group": "Imm2", "property": "effective masses", "method": {"name": "r²SCAN without spin–orbit coupling or phonons, as the bare bands' conductivity masses, averaged over each edge's carriers at 300 K", "program": "The DFT code and BoltzTraP2 26.3.1", "known_error": "We have no test on bands as narrow as its holes', whose masses depend strongly on the functional, and whose real carriers often hop as small polarons, while in our tests the electrons' masses of 12 semiconductors were 8% off HSE06's."}, "notes": ["A carrier's mass is the harmonic mean over directions.", "The distance to the next band is the least at one k-point, among the states within 0.1 eV of the edge.", "A density-of-states mass gives the effective density of states at 300 K, and can lie under the conductivity mass where a band isn't parabolic.", "Values are capped at 50 mₑ. A heavier mass is only rough, and the interpolation's noise can make it far too light.", "The remaining notes are on the crystal's structure and ground state.", "The gap of a halide in r²SCAN is typically 25 to 35% too narrow, by our tests."], "values": {"electron_mass_mₑ": 1.4, "electron_masses_by_direction_mₑ": {"along a": 1.2, "along b": 1.3, "along c": 1.7}, "electron_density_of_states_mass_mₑ": 1.3, "effective_density_of_conduction_states_at_300_K_per_cm3": 3.7e+19, "conduction_bottom_at": "Γ", "distance_to_the_next_conduction_band_eV": 4.72, "hole_mass_mₑ": "over 50", "hole_masses_by_direction_mₑ": {"along c": 48, "along a": 49, "along b": "over 50"}, "hole_density_of_states_mass_mₑ": 18, "effective_density_of_valence_states_at_300_K_per_cm3": 1.9e+21, "valence_top_at": "Γ", "distance_to_the_next_valence_band_eV": 0.24}, "structure": {"cell": {"a": 5.929, "b": 12.147, "c": 5.164}, "sites": [["Rb", "4d", 0, 0.3221, 0], ["Te", "2a", 0, 0, 0.1141], ["F", "4c", 0.2661, 0, 0.3292], ["F", "4d", 0, 0.1401, 0.3175], ["F", "8e", 0.1983, 0.0967, 0.9147]], "relaxed_in": "r²SCAN", "starting_structure": "a guess, made by putting other elements into another crystal's structure, and relaxing or resizing it with learned potentials"}, "ground_state": {"method": "r²SCAN", "program": "dft", "energy_above_hull_meV_per_atom": 0, "magnetic_order": "none"}, "notes_on_the_results": {"notes": ["Holes, whose edge lies at Γ: 47.9 mₑ along c, 49.2 along a and 75 along b, with a harmonic mean of 55. Their density-of-states mass, with all bands and valleys, is 18.1 mₑ. At the edge's own wavevector, the next band lies 0.27 eV lower. Among the states within 0.1 eV of the edge, that vertical distance falls to about 0.24 eV."]}, "run_times": {"this_property": ["r²SCAN single point with band energies, 3 runs (11 atoms, 48 k-points): from 23 s (bands at 49 k-points) to 34 s (bands at 69 k-points) on 4 vCPUs (Intel Xeon), summing to 84 s.", "r²SCAN single point with band energies, 2 runs (11 atoms, 48 k-points, bands at 320 k-points): 13 to 31 s each on 16 vCPUs.", "BoltzTraP2, band interpolation and Boltzmann transport (11 atoms, 5 bands, 163 irreducible k-points): 5 s on 4 vCPUs (AMD EPYC).", "Together these used 18 vCPU-minutes."]}}